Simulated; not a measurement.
{"property": "local vibrational modes of a defect", "host": "crystalline InGaZnO₄, with Ga and Zn ordered in rows", "formula": "InGaZnO4", "defect": "Al on a site of Zn paired with an interstitial O", "symbol": "Al_Zn–O_i", "charge": "-1", "space_group_of_the_host": "P2/m", "series": ["Local modes of an interstitial O paired with another defect, in crystalline InGaZnO₄, with Ga and Zn ordered in rows", "Local modes of Al_Zn–O_i in crystalline InGaZnO₄, with Ga and Zn ordered in rows, by charge", "Local modes of Al_Zn–O_i(-1) across hosts"], "method": "Every value is calculated by DFT, and not measured, in the plane-wave PAW program VASP 6.6.1, and is in the meta-GGA r²SCAN unless it's under another method's name. The cell has 168 sites, on the lattice of r²SCAN in our DFT code, with one mean-value k-point, a cutoff of 500 eV and the PAW files Al, Ga_d_GW, In_d, O_GW_new and Zn_GW. Its charge has a uniform background, and its forces no correction for that. Each run began with a rough one in PBEsol, from neutral atoms, whose mismatch in charge can set off a BRMIX warning there. The form and spin that it starts from were the lowest at this charge in HSE06, in a search of many sites, shapes and spins in our DFT code, on an earlier build, in which this charge is stable for some Fermi levels. That leaves out states whose carrier spreads into the host's bands. Such a search misses a lower form in about 4% of cases. r²SCAN relaxed that start, and moved each light atom (O#2 and Al#1) by ±0.02 Å along three axes. The other force constants began as the perfect supercell's in r²SCAN, with guessed springs for new bonds. Those that a local mode needs were then calculated, by further moves along it, until at least 95% of it lay along calculated moves. That analysis is by our own code. To compare methods, r²SCAN, the screened hybrid HSE06 and the GGAs PBEsol and RPBE were each set to relax the defect in a cell of 84 sites with one k-point, and to move it there along the highest of those modes, up to three (only the highest of a degenerate set), allowing for a small change in their shape. All keep that one lattice. Each method's own would change its values. There is no dispersion term, spin–orbit coupling, temperature or zero-point expansion of the lattice.", "lab_check": "For modes of heavier atoms, r²SCAN passed a check against 45 measured lines in semiconductors, with none in an oxide. It found no mode for one. Its harmonic values of the rest were 2.0% off on average and 9% at worst, and its changes between defects in one host were 8% off, with the right sign in 269 of the 270 that were over 3%. HSE06 was about 2% off, and PBEsol and RPBE 3 to 4% too low. Over both H and heavier atoms, 45 isotope shifts were 4.6% off. Most of the measured lines were read in abstracts, reviews and tables, and no mode in a gap of the host's bands was among them.", "known_error": "Most defects' modes in such crystals differ by under 3% between this cell and a smaller one. But among those for which the smaller was given up, as here, they differed by up to 15%, and no cell larger than this one was tried. Harder PAW files at 950 eV changed 115 defects' modes by 0.5% on average and 7% at most. Moving every atom changed three defects' by at most 0.2%. A mode near a band's edge can count as local in one cell and not in another, and one can be missed if it's weakly localised, above all in a gap, or if it lies mostly on a displaced neighbour. Under 1,000 cm⁻¹ HSE06's values, which come from its forces, are now and then rough. ", "definitions": "A local mode here lies outside the perfect crystal's phonon bands (over 1% above their top, or in a gap and 2.5% clear of them), and has at least 30% of its kinetic energy on the light atoms and their neighbours. The defect's other atoms may have modes of their own, which are given apart, and only where they were calculated and lie over 2% above the bands. The point group is that of the atoms within about 3 Å of the defect, to 0.05 Å. Modes that it makes degenerate are given as one, at their mean, since the cell's shape and its k-points can split them, and can lower the point group too. Wavenumbers are harmonic unless they're called anharmonic, and are for each element's commonest isotope. Whether a mode shows in infrared absorption or Raman scattering isn't calculated. A light atom's force constants and own wavenumbers are with every other atom held, along its three principal axes, and aren't lines of a spectrum. Its quartiles are those of the wavenumbers among which its kinetic energy along that axis is shared once all atoms move. Inside the host's bands these are rough, since they rest mostly on the perfect crystal's force constants, and are no sharp lines. A small v is a vacancy.", "notes": ["The partly guessed force constants suggest a further mode above the host's bands, on the defect's other atoms. It wasn't calculated, and may be false.", "A smaller cell, of 84 sites, was tried first and given up. A light atom's bond came out 1.5% off the search's.", "PBEsol has no value for a mode that may mix strongly with others in that method, or that it found unstable."], "structure_in_r²SCAN": {"shape": "One Al lies on a 5-fold site of Zn, with 6 O at 1.77 to 2.26 Å. One O lies between the sites, with 1 Al at 1.77 Å, 1 Ga at 1.79 Å and 1 Zn at 2.07 Å. One O lies between the sites, with 1 Al at 1.78 Å, 1 Ga at 1.79 Å and 1 Zn at 2.23 Å. A 4-fold site of O is empty, 2.00 Å from the Al, 1.53 Å from the O and 1.39 Å from the O.", "point_group": "C1", "atoms_Å": {"Al#1": "0.000 0.000 0.000", "O#2": "-0.382 -1.714 0.201", "O#3": "-1.697 0.398 0.376", "Ga#4": "-1.565 -3.048 0.013", "O#5": "1.756 -0.638 0.292", "O#6": "0.260 1.856 0.265", "O#7": "-0.015 0.029 -1.894", "Zn#8": "1.426 -2.706 0.018", "O#9": "-0.053 -4.157 0.292", "O#10": "0.140 0.081 2.258", "O#11": "-3.597 2.050 0.239"}, "largest_force_left_eV/Å": 0.008}, "electrons_in_r²SCAN": {"net_spin_μB": 0, "least_gap_within_one_spin_at_the_k_point_eV": 2.02, "energies_of_other_net_spins_above_it_unrelaxed_with_84_sites_and_one_k_point_eV": {"2 μB": 2.68}}, "top_of_the_host's_phonon_bands_in_r²SCAN": "697 cm⁻¹, from the force constants of a perfect cell of 168 sites. Those lack the long-range field of the longest longitudinal optical waves, which may lie higher, or in a gap. Without that field a gap among the optical bands can also close, and a mode in it then isn't listed.", "local_modes": [{"r²SCAN_wavenumber_cm⁻¹": 945, "degeneracy": 1, "lies": "35% above the host's phonon bands", "shares_of_its_kinetic_energy": {"O#2": 0.64, "O#3": 0.14, "O#9": 0.06, "Al#1": 0.06, "O#5": 0.04, "Ga#4": 0.03}, "moves_for_a_longest_of_1": {"Al#1": "0.12 0.20 -0.04", "O#2": "-0.40 -0.91 0.00", "O#3": "-0.47 0.07 0.00", "Ga#4": "0.07 0.06 0.01", "O#5": "0.24 0.07 0.00", "O#6": "0.05 0.05 0.00", "O#7": "0.00 0.01 -0.07", "O#9": "-0.07 0.30 0.01", "O#10": "0.01 0.02 0.06", "O#11": "0.07 -0.08 0.01"}, "changes_of_bonds_with_those_moves": {"Al#1–O#2": 1.2, "O#2–Ga#4": -1.04, "Al#1–O#3": 0.54, "Al#1–O#5": 0.16, "Al#1–O#6": -0.15}, "isotopes_in_r²SCAN": [{"change": "¹⁸O in place of ¹⁶O at O#2", "no_value": "It then mixes with other modes, or no longer counts as local."}, {"change": "¹⁸O in place of ¹⁶O at O#3", "wavenumber_cm⁻¹": 941, "shift_cm⁻¹": -3.8}], "by_method_with_84_sites_and_one_k_point_cm⁻¹": {"r²SCAN": 945, "HSE06": 942, "PBEsol": 916, "RPBE": 919}, "methods'_range_as_%_of_their_mean": 3.1}, {"r²SCAN_wavenumber_cm⁻¹": 909, "degeneracy": 1, "lies": "30% above the host's phonon bands", "shares_of_its_kinetic_energy": {"O#3": 0.61, "O#2": 0.11, "Al#1": 0.07, "O#11": 0.07, "O#6": 0.04, "O#9": 0.02}, "moves_for_a_longest_of_1": {"Al#1": "0.19 -0.17 -0.03", "O#2": "0.22 0.36 -0.01", "O#3": "-1.00 0.08 -0.01", "O#5": "-0.16 -0.05 0.01", "O#6": "0.18 0.19 -0.01", "O#9": "0.04 -0.19 -0.01", "O#10": "0.05 -0.03 0.03", "O#11": "0.24 -0.23 0.02"}, "changes_of_bonds_with_those_moves": {"Al#1–O#2": -0.52, "O#2–Ga#4": 0.45, "Al#1–O#3": 1.19, "Al#1–O#5": -0.37, "Al#1–O#6": 0.35}, "isotopes_in_r²SCAN": [{"change": "¹⁸O in place of ¹⁶O at O#2", "no_value": "It then mixes with other modes, or no longer counts as local."}, {"change": "¹⁸O in place of ¹⁶O at O#3", "wavenumber_cm⁻¹": 875, "shift_cm⁻¹": -34.4}], "by_method_with_84_sites_and_one_k_point_cm⁻¹": {"r²SCAN": 918, "HSE06": 913, "PBEsol": 893, "RPBE": 892}, "methods'_range_as_%_of_their_mean": 2.9}, {"r²SCAN_wavenumber_cm⁻¹": 808, "degeneracy": 1, "lies": "16% above the host's phonon bands", "motion": "It's mostly a motion of other atoms, with under a tenth of its kinetic energy on O#2 and Al#1.", "shares_of_its_kinetic_energy": {"O#9": 0.44, "O#5": 0.3, "O#11": 0.05, "O#6": 0.04, "O#2": 0.03}, "moves_for_a_longest_of_1": {"Al#1": "-0.10 -0.04 0.02", "O#2": "-0.26 -0.01 -0.03", "O#3": "-0.05 -0.06 -0.01", "Ga#4": "-0.01 0.06 0.00", "O#5": "0.78 0.28 -0.04", "O#6": "0.22 0.21 -0.01", "O#7": "0.01 0.02 -0.10", "O#9": "0.16 -0.98 -0.07", "O#10": "-0.01 0.08 0.08", "O#11": "-0.25 0.21 -0.03"}, "changes_of_bonds_with_those_moves": {"O#2–Ga#4": -0.22, "O#2–Zn#8": 0.22, "Al#1–O#5": 0.7, "Al#1–O#6": 0.29, "Al#1–O#7": 0.11}, "isotopes_in_r²SCAN": [{"change": "¹⁸O in place of ¹⁶O at O#2", "wavenumber_cm⁻¹": 806, "shift_cm⁻¹": -1.4}], "by_method_with_84_sites_and_one_k_point_cm⁻¹": {"r²SCAN": 802, "HSE06": 803, "RPBE": 782}, "methods'_range_as_%_of_their_mean": 2.7}, {"r²SCAN_wavenumber_cm⁻¹": 766, "degeneracy": 1, "lies": "10% above the host's phonon bands", "shares_of_its_kinetic_energy": {"O#5": 0.3, "O#9": 0.21, "O#6": 0.12, "O#11": 0.1, "Al#1": 0.06, "O#2": 0.05}, "moves_for_a_longest_of_1": {"Al#1": "-0.25 -0.22 0.02", "O#2": "0.09 0.40 -0.02", "O#3": "0.16 -0.07 -0.02", "Ga#4": "0.00 -0.07 0.00", "O#5": "0.94 0.34 -0.06", "O#6": "0.49 0.42 -0.03", "O#9": "-0.14 0.83 0.07", "O#10": "-0.02 0.05 0.05", "O#11": "0.44 -0.37 0.04"}, "changes_of_bonds_with_those_moves": {"Al#1–O#2": -0.69, "O#2–Ga#4": 0.41, "O#2–Zn#8": 0.11, "Al#1–O#3": -0.36, "Al#1–O#5": 0.9, "Al#1–O#6": 0.72}, "isotopes_in_r²SCAN": [{"change": "¹⁸O in place of ¹⁶O at O#2", "wavenumber_cm⁻¹": 763, "shift_cm⁻¹": -2.6}]}, {"r²SCAN_wavenumber_cm⁻¹": 737, "degeneracy": 1, "lies": "6% above the host's phonon bands, but so near them that the longest longitudinal optical waves, which the cell lacks, may reach it", "motion": "It's mostly a motion of other atoms, with under a tenth of its kinetic energy on O#2 and Al#1.", "shares_of_its_kinetic_energy": {"O#6": 0.35, "O#5": 0.13, "O#11": 0.1, "O#10": 0.06, "O#3": 0.06, "O#9": 0.04, "O#2": 0.04}, "moves_for_a_longest_of_1": {"Al#1": "-0.13 0.10 0.02", "O#2": "-0.09 -0.31 0.02", "O#3": "0.39 -0.12 -0.03", "O#5": "-0.56 -0.22 0.07", "O#6": "0.80 0.60 -0.08", "O#7": "0.03 -0.02 -0.04", "O#9": "0.06 -0.34 -0.03", "O#10": "0.23 -0.35 0.00", "O#11": "0.42 -0.35 0.03"}, "changes_of_bonds_with_those_moves": {"Al#1–O#2": 0.39, "O#2–Ga#4": -0.33, "Al#1–O#3": -0.56, "Al#1–O#5": -0.28, "Al#1–O#6": 0.6}, "isotopes_in_r²SCAN": [{"change": "¹⁸O in place of ¹⁶O at O#2", "wavenumber_cm⁻¹": 735, "shift_cm⁻¹": -2.0}, {"change": "¹⁸O in place of ¹⁶O at O#6", "wavenumber_cm⁻¹": 721, "shift_cm⁻¹": -16.9}]}], "modes_above_the_bands_on_the_defect's_other_atoms": [{"r²SCAN_wavenumber_cm⁻¹": 788, "atom_with_the_largest_share": "O (53%), 4.1 Å from the nearest light atom, with Ga at 1.81 Å, Ga at 1.89 Å and Zn at 2.04 Å"}], "light_atoms_in_r²SCAN": [{"atom": "O#2", "neighbours_Å": {"Al#1": 1.767, "Ga#4": 1.794, "Zn#8": 2.07}, "principal_axes": [{"axis": "-0.43 -0.90 0.00", "force_constant_eV/Å²": 43.3, "own_wavenumber_cm⁻¹": 858, "quartiles_cm⁻¹": [790, 940, 940]}, {"axis": "-0.90 0.43 -0.08", "force_constant_eV/Å²": 12.4, "own_wavenumber_cm⁻¹": 459, "quartiles_cm⁻¹": [280, 470, 530]}, {"axis": "-0.07 0.04 1.00", "force_constant_eV/Å²": 4.24, "own_wavenumber_cm⁻¹": 269, "quartiles_cm⁻¹": [150, 200, 280]}]}, {"atom": "Al#1", "neighbours_Å": {"O#2": 1.767, "O#3": 1.783, "O#5": 1.891, "O#6": 1.893, "O#7": 1.894}, "principal_axes": [{"axis": "0.21 -0.98 0.02", "force_constant_eV/Å²": 28.2, "own_wavenumber_cm⁻¹": 534, "quartiles_cm⁻¹": [410, 520, 580]}, {"axis": "0.96 0.20 -0.18", "force_constant_eV/Å²": 25.7, "own_wavenumber_cm⁻¹": 509, "quartiles_cm⁻¹": [430, 470, 510]}, {"axis": "0.17 0.05 0.98", "force_constant_eV/Å²": 12.6, "own_wavenumber_cm⁻¹": 356, "quartiles_cm⁻¹": [200, 370, 410]}]}], "bonds_by_method_with_84_sites_and_one_k_point_Å": {"mean from Al#1 to O#2 and O#3": {"r²SCAN": 1.77, "HSE06": 1.771, "PBEsol": 1.777, "RPBE": 1.78}}, "host_crystal": {"primitive_cell_Å": ["6.6346 0.0248 0.0275", "-1.6479 2.8543 0.0000", "1.6985 0.9806 8.6074"], "supercell_matrices": {"168 sites": [[-2, -3, 1], [0, 3, -1], [-1, -3, -1]], "84 sites": [[1, 2, -1], [0, -2, -1], [-1, 2, 0]]}}, "run_times": ["r²SCAN relaxation, force constants and local modes, in VASP, in the small cell (85 atoms): 10,031 s on 16 vCPUs (Intel Xeon).", "r²SCAN relaxation, force constants and local modes, in VASP, in the main cell (169 atoms): 19,646 s on 32 vCPUs (AMD EPYC).", "r²SCAN relaxation and displacements, in VASP, in the small cell (85 atoms): 3,267 s on 16 vCPUs (AMD EPYC).", "HSE06 relaxation and displacements, in VASP, in the small cell (85 atoms): 5,707 s on 32 vCPUs (AMD EPYC).", "PBEsol relaxation and displacements, in VASP, in the small cell (85 atoms): 1,421 s on 16 vCPUs (AMD EPYC).", "RPBE relaxation and displacements, in VASP, in the small cell (85 atoms): 2,174 s on 16 vCPUs (AMD EPYC).", "r²SCAN single point at another spin, in VASP, in the small cell (85 atoms): 369 s on 16 vCPUs (AMD EPYC)."]}